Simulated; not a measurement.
{"material": "I4/mmm Bi₂O₂Se(103) on Fm-3m PbSe(111)", "family": "junctions of semiconductors and insulators", "design": {"substrate": "PbSe", "film": "Bi2O2Se", "fit": 1}, "method": "One abrupt interface between two stoichiometric slabs in vacuum, at 0 K, with the film strained to the substrate. Indices are on the axes of each space group's standard setting. Each crystal was relaxed beforehand in r²SCAN+rVV10 in VASP. The learned potential PET-MAD ranked its faces and endings, and with D3 chose the arrangement, and but for magnetic metals and some other magnets set the film's thinning and inner displacements and each slab's far face, which DFT holds as they are. r²SCAN+rVV10 in our DFT code (PAW, 480 eV, dipole correction) relaxed up to 6 Å on each side of the interface, and the same atoms of each slab alone, for up to three pairs of endings. The values are those of the pair with the highest work of separation less the cost of its two cuts, which is the potential's less what the bare slabs gain in DFT. Band edges are those of the unstrained bulk crystals in HSE06, plus any spin–orbit shift, lined up by the atoms' potentials in each slab's middle, and followed to the interface along any field there. The spin–orbit shifts of PbSe and Bi₂O₂Se are HSE06's own, on that build. They're how far the whole zone's edges move, against the mean potential, when the coupling is turned on.", "check_against_measurements": {"summary": "The valence offsets were compared with published measurements on 103 pairs, whatever face was measured, and the conduction offsets on 40, many of them derived from measured gaps. They were 0.91 and 0.93 eV off (root mean square). Half of the valence offsets were within 0.38 eV, but 19 missed by over 1 eV, and the worst by 3.9 eV. Sorted afterwards, those with a face that is said to be made neutral by a partly filled plane, or with a warning of a field, did no better than predicting no change, and those with a gap of over 6 eV were about 1.2 eV off. The work and the dipole are unchecked. About a fifth of the library was added after this comparison: most of its magnets, ordered alloys and semimetals, every crystal of over 24 atoms, and those with Pr, Nd or a noble gas.", "properties": {"valence offset": {"bar": "missed, with a mean error in a change of 0.92 eV, against a bar of 0.35 and 1.76 for predicting no change", "least_change_taken_as_resolved": "0.95 eV"}, "conduction offset": {"bar": "missed, with a mean error in a change of 0.70 eV, against a bar of 0.35 and 1.42 for predicting no change", "least_change_taken_as_resolved": "0.95 eV"}}}, "known_limit": "Our DFT code often warns that a k-mesh, which is shifted off Γ, lacks the crystal's symmetry. For 107 bulk crystals with that warning, the HSE06 gaps were within 0.1 eV of VASP's. Its effect on the slabs is untested.", "warnings": ["Nothing tests how far the two crystals would react in time, or whether this interface could be grown. Other faces, endings or oxygen contents can give very different values."], "caution": "Some of these results are doubtful; see the notes after them.", "substrate": {"formula": "PbSe", "space_group": "Fm-3m", "lattice_lengths_A": [6.145, 6.145, 6.145], "face": "(111)", "cells_in_the_ending": 2, "outer_planes_before_relaxing": "Pb, Se₂ at 1.8 Å", "on_the_relaxed_bare_face": "each element's outermost atom lies at a depth of 0.0 Å for Pb and 1.3 Å for Se", "hse06_gap_eV": 0.15, "r2scan_rvv10_gap_without_spin_orbit_coupling_eV": 0.57, "spin_orbit_coupling_included": true, "bare_ionisation_energy_eV": 4.08, "bare_electron_affinity_eV": 3.93}, "film": {"formula": "Bi2O2Se", "space_group": "I4/mmm", "lattice_lengths_A": [3.884, 3.884, 12.224], "face": "(103)", "cells_in_the_ending": 1, "outer_planes_before_relaxing": "O, BiSe at 0.6 Å, Bi at 0.9 Å, O at 1.4 Å", "on_the_relaxed_bare_face": "each element's outermost atom lies at a depth of 0.0 Å for O, 0.6 Å for Bi and 0.8 Å for Se", "note": "The lattice lengths are the unstrained crystal's, and the bare levels the strained film's.", "hse06_gap_eV": 0.86, "r2scan_rvv10_gap_without_spin_orbit_coupling_eV": 0.85, "spin_orbit_coupling_included": true, "bare_ionisation_energy_eV": 5.49, "bare_electron_affinity_eV": 4.63}, "fit": "3 cells of Bi₂O₂Se(103) on 6 of PbSe(111), with [3-1-1] along [10-1], in 98.1 Å² and 204 atoms; the film is strained by +1.9% and −2.1% in the plane and +0.4% along its normal", "values": {"valence_offset_eV": null, "conduction_offset_eV": null, "work_of_separation_J_per_m2": 0.36, "shortest_distance_across_A": 2.46, "interface_dipole_eV": null, "alignment": null}, "standard_errors": {"valence_offset_eV": null, "conduction_offset_eV": null, "interface_dipole_eV": null}, "definitions": {"valence_offset_eV": "The film's valence edge less the substrate's.", "conduction_offset_eV": "The film's conduction edge less the substrate's.", "work_of_separation_J_per_m2": "The energy to part the interface into two relaxed slabs, with the film still strained.", "shortest_distance_across_A": "The shortest distance between an atom of the substrate and one of the film.", "interface_dipole_eV": "How far joining raises the film's levels against the substrate's, from where a common vacuum level puts them.", "standard_errors": "Rough allowances for tied endings, a field in a slab, charge in r²SCAN's bands or a semimetal's gap on the k-mesh. They aren't statistical, and leave out the method's own error."}, "search": ["the learned potential PET-MAD, with D3's dispersion, relaxed 32 placings, and has a work of separation of 0.43 J/m² for this one", "PbSe(111) is made neutral by a partly filled outer plane, and ends, before relaxing and in 2 cells of its face, in Pb, Se₂ at 1.8 Å", "Bi₂O₂Se ends, before relaxing and in one cell of its face, in O, BiSe at 0.6 Å, Bi at 0.9 Å, O at 1.4 Å"], "other_endings": [], "bonding": "shortest distance across 2.46 Å (O–Pb, the film's atom first); contacts within 1.17 times their covalent radii and 0.7 Å of both atoms' shortest: O–Pb 1.0 per nm² at 2.46 Å, Bi–Pb 2.0 per nm² at 3.24–3.38 Å", "structure": {"cell_A": [[-8.69, 0.0, 0.0], [-2.173, -11.289, 0.0], [0.0, 0.0, 60.48]], "symbols": "Pb Se Se Pb Pb Se Se Pb Pb Se Se Pb Pb Se Se Pb Pb Se Se Pb Pb Se Se Pb Pb Se Se Pb Pb Se Se Pb Pb Se Se Pb Pb Se Se Pb Pb Se Se Pb Pb Se Se Pb Pb Se Se Pb Pb Se Se Pb Pb Se Se Pb Pb Se Se Pb Pb Se Se Pb Pb Se Se Pb Pb Se Se Pb Pb Se Se Pb Pb Se Se Pb O Bi Se Bi O O Bi Se Bi O O Bi Se Bi O O Bi Se Bi O O Bi Se Bi O O Bi Se Bi O O Bi Se Bi O O Bi Se Bi O O Bi Se Bi O O Bi Se Bi O O Bi Se Bi O O Bi Se Bi O O Bi Se Bi O O Bi Se Bi O O Bi Se Bi O O Bi Se Bi O O Bi Se Bi O O Bi Se Bi O O Bi Se Bi O O Bi Se Bi O O Bi Se Bi O O Bi Se Bi O O Bi Se Bi O O Bi Se Bi O", "substrate_atoms": 84, "positions_from_the_learned_potential_A": [[-6.62, -8.84, 6.67], [-8.63, -9.99, 8.16], [-6.61, -6.32, 8.04], [-4.36, -7.54, 9.98], [-8.75, -7.55, 9.84], [-6.46, -8.75, 11.74], [-2.22, -8.81, 11.67], [-8.69, -10.03, 13.48], [-6.52, -6.27, 13.48], [-4.35, -7.53, 15.25], [-8.69, -7.53, 15.25], [-6.52, -8.78, 17.03], [-2.17, -8.78, 17.03], [-8.69, -10.03, 18.8], [-6.52, -6.27, 18.8], [-4.35, -7.53, 20.57], [-8.69, -7.53, 20.57], [-6.52, -8.78, 22.35], [-2.17, -8.78, 22.35], [-8.69, -10.03, 24.12], [-6.52, -6.27, 24.12], [-4.33, -7.53, 25.86], [-8.75, -7.57, 25.82], [-6.45, -8.76, 27.74], [-2.28, -8.82, 27.67], [-8.78, -9.93, 29.5], [-6.45, -6.3, 29.3], [-8.39, -7.52, 30.91], [-2.28, -1.32, 6.67], [-4.28, -2.46, 8.16], [-4.43, -10.09, 8.04], [-0.01, -0.01, 9.98], [-4.4, -0.03, 9.84], [-2.12, -1.22, 11.74], [-6.57, -1.28, 11.67], [-4.35, -2.51, 13.48], [-4.35, -10.03, 13.48], [-0.0, -0.0, 15.25], [-4.35, -0.0, 15.25], [-2.17, -1.25, 17.03], [-6.52, -1.25, 17.03], [-4.35, -2.51, 18.8], [-4.35, -10.03, 18.8], [-0.0, -0.0, 20.57], [-4.35, -0.0, 20.57], [-2.17, -1.25, 22.35], [-6.52, -1.25, 22.35], [-4.35, -2.51, 24.12], [-4.35, -10.03, 24.12], [-2.18, -11.22, 25.84], [-4.36, -0.03, 25.81], [-2.14, -1.19, 27.8], [-6.45, -1.33, 27.6], [-4.39, -2.47, 29.33], [-4.44, -10.04, 29.53], [-6.71, -11.26, 30.86], [-8.79, -5.08, 6.67], [-2.11, -6.23, 8.16], [-8.78, -2.56, 8.04], [-6.53, -3.78, 9.98], [-2.23, -3.79, 9.84], [-8.64, -4.98, 11.74], [-4.4, -5.05, 11.67], [-2.17, -6.27, 13.48], [-8.69, -2.51, 13.48], [-6.52, -3.76, 15.25], [-2.17, -3.76, 15.25], [-8.69, -5.02, 17.03], [-4.35, -5.02, 17.03], [-2.17, -6.27, 18.8], [-8.69, -2.51, 18.8], [-6.52, -3.76, 20.57], [-2.17, -3.76, 20.57], [-8.69, -5.02, 22.35], [-4.35, -5.02, 22.35], [-2.17, -6.27, 24.12], [-8.69, -2.51, 24.12], [-6.46, -3.74, 25.87], [-2.18, -3.76, 25.81], [-8.6, -5.04, 27.71], [-4.29, -5.01, 27.68], [-2.06, -6.28, 29.52], [-8.61, -2.53, 29.32], [-1.9, -3.77, 30.75], [-4.59, -6.0, 53.81], [-2.4, -6.42, 53.26], [-8.28, -5.01, 53.0], [-5.1, -4.09, 52.94], [-2.94, -4.36, 52.44], [-2.04, -6.46, 51.07], [-8.47, -6.87, 50.67], [-5.49, -5.61, 50.41], [-2.52, -4.44, 50.1], [-9.06, -4.85, 49.63], [-8.02, -7.01, 48.28], [-5.08, -3.71, 47.74], [-2.84, -6.21, 47.57], [-8.57, -4.97, 47.39], [-6.36, -5.43, 46.85], [-4.65, -3.84, 45.46], [-2.44, -4.31, 44.92], [-8.88, -6.81, 44.74], [-5.93, -5.57, 44.57], [-3.71, -6.03, 44.03], [-2.01, -4.44, 42.64], [-8.49, -4.9, 42.1], [-5.52, -3.64, 41.92], [-3.28, -6.16, 41.75], [-9.76, -6.62, 41.21], [-8.05, -5.03, 39.81], [-5.84, -5.5, 39.27], [-2.87, -4.24, 39.1], [-9.33, -6.76, 38.93], [-7.12, -7.22, 38.39], [-5.4, -5.62, 37.0], [-3.22, -6.02, 36.51], [-8.93, -4.82, 36.26], [-6.63, -7.35, 36.04], [-3.77, -3.98, 35.62], [-2.78, -6.08, 34.17], [-9.33, -6.33, 33.81], [-6.09, -5.51, 33.54], [-3.86, -3.97, 33.4], [-9.42, -4.49, 32.68], [-5.32, -9.76, 53.81], [-3.12, -10.19, 53.26], [-9.0, -8.78, 53.0], [-5.83, -7.86, 52.94], [-3.67, -8.12, 52.44], [-2.77, -10.22, 51.07], [-9.2, -10.64, 50.67], [-6.21, -9.37, 50.41], [-3.24, -8.2, 50.1], [-9.78, -8.62, 49.63], [-8.74, -10.77, 48.28], [-5.81, -7.47, 47.74], [-3.56, -9.98, 47.57], [-9.3, -8.73, 47.39], [-7.08, -9.19, 46.85], [-5.38, -7.6, 45.46], [-3.16, -8.07, 44.92], [-9.61, -10.57, 44.74], [-6.65, -9.33, 44.57], [-4.44, -9.79, 44.03], [-2.73, -8.2, 42.64], [-9.21, -8.67, 42.1], [-6.24, -7.41, 41.92], [-4.01, -9.93, 41.75], [-10.48, -10.39, 41.21], [-8.78, -8.8, 39.81], [-6.57, -9.26, 39.27], [-3.6, -8.0, 39.1], [-10.05, -10.52, 38.93], [-7.84, -10.98, 38.39], [-6.08, -9.37, 36.98], [-3.89, -9.78, 36.55], [-9.62, -8.61, 36.22], [-7.34, -11.1, 36.07], [-4.41, -7.78, 35.54], [-3.42, -9.89, 34.22], [-9.91, -10.14, 33.73], [-6.89, -9.19, 33.43], [-3.96, -7.83, 33.31], [-1.77, -8.26, 32.83], [-3.87, -2.23, 53.81], [-1.67, -2.66, 53.26], [-7.55, -1.25, 53.0], [-4.38, -0.33, 52.94], [-2.22, -0.59, 52.44], [-1.32, -2.7, 51.07], [-7.75, -3.11, 50.67], [-4.76, -1.85, 50.41], [-1.79, -0.68, 50.1], [-8.33, -1.09, 49.63], [-7.29, -3.24, 48.28], [-6.53, -11.23, 47.74], [-2.11, -2.45, 47.57], [-7.85, -1.21, 47.39], [-5.63, -1.67, 46.85], [-3.93, -0.08, 45.46], [-1.72, -0.54, 44.92], [-8.16, -3.05, 44.74], [-5.2, -1.8, 44.57], [-2.99, -2.26, 44.03], [-1.28, -0.67, 42.64], [-7.76, -1.14, 42.1], [-6.97, -11.17, 41.92], [-2.56, -2.4, 41.75], [-9.03, -2.86, 41.21], [-7.33, -1.27, 39.81], [-5.12, -1.74, 39.27], [-2.15, -0.48, 39.1], [-8.61, -3.0, 38.93], [-6.39, -3.46, 38.39], [-4.66, -1.83, 37.0], [-2.44, -2.28, 36.51], [-8.15, -1.08, 36.32], [-5.99, -3.53, 36.15], [-2.93, -0.24, 35.59], [-1.97, -2.4, 34.25], [-8.5, -2.73, 33.77], [-5.4, -1.69, 33.57], [-2.35, -0.36, 33.41], [-0.26, -0.79, 32.88]], "relaxed_positions_A": [[-6.62, -8.84, 6.67], [-8.63, -9.99, 8.16], [-6.61, -6.32, 8.04], [-4.36, -7.54, 9.98], [-8.75, -7.55, 9.84], [-6.46, -8.75, 11.74], [-2.22, -8.81, 11.67], [-8.69, -10.03, 13.48], [-6.52, -6.27, 13.48], [-4.35, -7.53, 15.25], [-8.69, -7.53, 15.25], [-6.52, -8.78, 17.03], [-2.17, -8.78, 17.03], [-8.69, -10.03, 18.8], [-6.52, -6.27, 18.8], [-4.35, -7.53, 20.57], [-8.69, -7.53, 20.57], [-6.52, -8.78, 22.35], [-2.17, -8.78, 22.35], [-8.69, -10.03, 24.12], [-6.52, -6.27, 24.12], [-4.35, -7.51, 25.91], [-8.75, -7.56, 25.9], [-6.42, -8.74, 27.76], [-2.22, -8.78, 27.6], [-8.83, -9.92, 29.57], [-6.44, -6.27, 29.33], [-8.45, -7.43, 30.82], [-2.28, -1.32, 6.67], [-4.28, -2.46, 8.16], [-4.43, -10.09, 8.04], [-0.01, -0.01, 9.98], [-4.4, -0.03, 9.84], [-2.12, -1.22, 11.74], [-6.57, -1.28, 11.67], [-4.35, -2.51, 13.48], [-4.35, -10.03, 13.48], [0.0, 0.0, 15.25], [-4.35, 0.0, 15.25], [-2.17, -1.25, 17.03], [-6.52, -1.25, 17.03], [-4.35, -2.51, 18.8], [-4.35, -10.03, 18.8], [0.0, 0.0, 20.57], [-4.35, 0.0, 20.57], [-2.17, -1.25, 22.35], [-6.52, -1.25, 22.35], [-4.35, -2.51, 24.12], [-4.35, -10.03, 24.12], [-2.18, -11.22, 25.89], [-4.35, -0.01, 25.85], [-2.11, -1.15, 27.81], [-6.45, -1.28, 27.55], [-4.41, -2.47, 29.35], [-4.44, -10.03, 29.62], [-6.71, -11.26, 30.8], [-8.79, -5.08, 6.67], [-2.11, -6.23, 8.16], [-8.78, -2.56, 8.04], [-6.53, -3.78, 9.98], [-2.23, -3.79, 9.84], [-8.64, -4.98, 11.74], [-4.4, -5.05, 11.67], [-2.17, -6.27, 13.48], [-8.69, -2.51, 13.48], [-6.52, -3.76, 15.25], [-2.17, -3.76, 15.25], [-8.69, -5.02, 17.03], [-4.35, -5.02, 17.03], [-2.17, -6.27, 18.8], [-8.69, -2.51, 18.8], [-6.52, -3.76, 20.57], [-2.17, -3.76, 20.57], [-8.69, -5.02, 22.35], [-4.35, -5.02, 22.35], [-2.17, -6.27, 24.12], [-8.69, -2.51, 24.12], [-6.48, -3.74, 25.9], [-2.18, -3.75, 25.87], [-8.58, -4.99, 27.71], [-4.29, -4.97, 27.61], [-2.11, -6.24, 29.58], [-8.57, -2.5, 29.37], [-1.92, -3.68, 30.71], [-4.57, -6.06, 53.83], [-2.38, -6.49, 53.28], [-8.25, -5.08, 53.02], [-5.08, -4.16, 52.97], [-2.92, -4.42, 52.46], [-2.02, -6.53, 51.1], [-8.45, -6.94, 50.69], [-5.46, -5.68, 50.43], [-2.5, -4.51, 50.12], [-9.04, -4.92, 49.65], [-8.0, -7.07, 48.3], [-5.06, -3.78, 47.76], [-2.82, -6.28, 47.59], [-8.55, -5.04, 47.41], [-6.33, -5.5, 46.87], [-4.63, -3.91, 45.48], [-2.42, -4.37, 44.94], [-8.86, -6.88, 44.77], [-5.91, -5.63, 44.59], [-3.69, -6.09, 44.05], [-1.99, -4.51, 42.66], [-8.47, -4.97, 42.12], [-5.5, -3.71, 41.95], [-3.26, -6.23, 41.77], [-9.74, -6.69, 41.23], [-8.03, -5.1, 39.84], [-5.82, -5.57, 39.3], [-2.85, -4.31, 39.12], [-9.31, -6.83, 38.95], [-7.09, -7.29, 38.41], [-5.36, -5.68, 37.04], [-3.22, -6.07, 36.5], [-8.9, -4.89, 36.27], [-6.64, -7.43, 36.04], [-3.74, -4.05, 35.62], [-2.77, -6.15, 34.19], [-9.33, -6.4, 33.77], [-6.08, -5.56, 33.61], [-3.79, -4.04, 33.41], [-9.48, -4.55, 32.7], [-5.29, -9.83, 53.83], [-3.1, -10.26, 53.28], [-8.98, -8.84, 53.02], [-5.81, -7.92, 52.97], [-3.65, -8.19, 52.46], [-2.74, -10.29, 51.1], [-9.18, -10.71, 50.69], [-6.19, -9.44, 50.43], [-3.22, -8.27, 50.12], [-9.76, -8.68, 49.65], [-8.72, -10.84, 48.3], [-5.79, -7.54, 47.76], [-3.54, -10.04, 47.59], [-9.27, -8.8, 47.41], [-7.06, -9.26, 46.87], [-5.35, -7.67, 45.48], [-3.14, -8.14, 44.94], [-9.59, -10.64, 44.77], [-6.63, -9.4, 44.59], [-4.41, -9.86, 44.05], [-2.71, -8.27, 42.66], [-9.19, -8.73, 42.12], [-6.22, -7.48, 41.95], [-3.99, -9.99, 41.77], [-10.46, -10.45, 41.23], [-8.76, -8.87, 39.84], [-6.55, -9.33, 39.3], [-3.58, -8.07, 39.12], [-10.03, -10.59, 38.95], [-7.82, -11.05, 38.41], [-6.06, -9.43, 37.03], [-3.89, -9.83, 36.53], [-9.59, -8.72, 36.23], [-7.34, -11.16, 36.07], [-4.4, -7.84, 35.55], [-3.43, -9.94, 34.22], [-9.96, -10.19, 33.66], [-6.81, -9.27, 33.6], [-4.0, -7.88, 33.3], [-1.8, -8.31, 32.82], [-3.85, -2.3, 53.83], [-1.65, -2.73, 53.28], [-7.53, -1.32, 53.02], [-4.36, -0.4, 52.97], [-2.2, -0.66, 52.46], [-1.3, -2.77, 51.1], [-7.73, -3.18, 50.69], [-4.74, -1.92, 50.43], [-1.77, -0.75, 50.12], [-8.31, -1.16, 49.65], [-7.27, -3.31, 48.3], [-6.51, -11.3, 47.76], [-2.09, -2.52, 47.59], [-7.83, -1.27, 47.41], [-5.61, -1.73, 46.87], [-3.91, -0.15, 45.48], [-1.69, -0.61, 44.94], [-8.14, -3.12, 44.77], [-5.18, -1.87, 44.59], [-2.97, -2.33, 44.05], [-1.26, -0.74, 42.66], [-7.74, -1.21, 42.12], [-6.94, -11.24, 41.95], [-2.54, -2.47, 41.77], [-9.01, -2.93, 41.23], [-7.31, -1.34, 39.84], [-5.1, -1.81, 39.3], [-2.13, -0.55, 39.12], [-8.58, -3.07, 38.95], [-6.37, -3.53, 38.41], [-4.63, -1.91, 37.05], [-2.44, -2.33, 36.52], [-8.12, -1.16, 36.33], [-5.98, -3.61, 36.15], [-2.91, -0.3, 35.61], [-1.99, -2.45, 34.25], [-8.54, -2.77, 33.73], [-5.37, -1.77, 33.64], [-2.41, -0.4, 33.4], [-0.3, -0.82, 32.88]], "largest_force_eV_per_A": 0.065}, "notes_on_the_results": {"warnings": ["PbSe's bare levels, and so the dipole, are those of its partly filled plane, and may be far from a real surface's. So may the line-up, where the crystals hardly bond.", "Spin–orbit coupling may close or invert PbSe's gap, so its edges may be out by a few tenths of an eV.", "The comparison with measurements had no search of the whole zone, and took every spin–orbit shift from r²SCAN, so it doesn't test how the edges of PbSe and Bi₂O₂Se are found here."], "why_null": "Values of valence_offset_eV, conduction_offset_eV, interface_dipole_eV and alignment that aren't known to be sound are left out."}, "run_times": ["structure search with the learned potential PET-MAD and D3 (204 atoms): 307 s on 16 vCPUs (AMD EPYC).", "r²SCAN+rVV10 potentials and edges of a bulk crystal in our DFT code, 2 runs (2 to 5 atoms): 4 to 5 s each on 16 vCPUs (AMD EPYC).", "HSE06 band edges of a bulk crystal in our DFT code, 2 runs (2 to 5 atoms): 6 s each on 16 vCPUs (AMD EPYC).", "r²SCAN+rVV10 relaxation of a slab in our DFT code, 3 runs (84 to 204 atoms): 119 to 2,037 s each on 16 vCPUs (Intel Xeon).", "r²SCAN+rVV10 single point of a slab in our DFT code (204 atoms): 265 s on 60 vCPUs (Intel Xeon).", "r²SCAN+rVV10 single point of a slab in our DFT code, 2 runs (84 to 120 atoms): 143 to 211 s each on 16 vCPUs (Intel Xeon).", "HSE06 band edges of PbSe, at listed points and over the zone, in our DFT code (2 atoms): 9 s on 16 vCPUs (Intel Xeon).", "HSE06 band edges of PbSe over the zone, without and with spin–orbit coupling, each started from r²SCAN, in our DFT code (2 atoms): 41 s on 16 vCPUs (Intel Xeon).", "HSE06 band edges of Bi₂O₂Se, at listed points and over the zone, in our DFT code (5 atoms): 14 s on 16 vCPUs (AMD EPYC).", "HSE06 band edges of Bi₂O₂Se over the zone, without and with spin–orbit coupling, each started from r²SCAN, in our DFT code (5 atoms): 34 s on 16 vCPUs (Intel Xeon)."]}